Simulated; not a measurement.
{"property": "segregation of a dopant, solute or vacancy to a planar fault", "host": "SiC", "host_structure": "4H", "fault": "stacking fault (4,1) on (0 0 0 1)", "guest": "Ge on a site of Si, neutral", "series": ["Guests on sites of Si at the stacking fault (4,1) on (0 0 0 1) in 4H-SiC"], "definition": "A segregation energy is that of the cell with the guest at a site, less that with it at the reference, 10.4 Å from the fault's middle. A negative one means that the fault binds the guest. The fault's numbers are Zhdanov's, counted towards the Si face. The record is for this charge alone, which needn't be the stable one. The perfect crystal has two unlike sites, and the reference is the lower, which is hexagonal. Far from the fault the cubic one lies 0.034 eV higher in r²SCAN, and that much of such a site's energy isn't the fault's doing.", "method": "r²SCAN in VASP 6.6.1, with plane waves and PAW, in a fixed periodic cell of 216 sites, in which the faults lie 23 Å apart and the guest 10.7 Å from its images. The learned potential PET-MAD, which knows no charge, relaxed 24 starts, with the guest or its neighbours pushed off each site. r²SCAN relaxed every atom, from each ideal site, shaken and without symmetry. It took the PAW files C, Si and Ge_d, and our own optimiser moved the atoms. Any Bader charges are critic2's, on VASP's grid, and any moments are within the PAW spheres. The plane waves had a cutoff of 500 eV, with Gaussian smearing of 0.01 eV, and energies are taken to zero width. The k-mesh was 2×2×1, shifted off Γ. Each final structure was run with and without spin, unless it had closed shells and a gap of over 0.4 eV, and the lower state kept. HSE06 and PBEsol repeated the main sites as single points on r²SCAN's structures, at 500 and 500 eV. The structures were scaled by 1.001 for PBEsol, which brings the pure host to that functional's own volume. HSE06 began from r²SCAN's spin, at the one k-point (¼, ¼, ¼) and with a coarser grid for the orbitals, and its energies add r²SCAN's change from those to its own mesh and grid. There is no spin–orbit coupling, and no vibration or temperature. Neighbours are listed out to 2.30 Å, or to 1.22 times the nearest one's distance if that is more. The clean fault's and the perfect crystal's values are from smaller cells, with their own meshes and cutoffs.", "known_errors": "No segregation energy has been checked against a measurement. Wider or longer cells moved ten guests' energies by 0.003 eV (3%) on average, and at most by 0.019. A search with about three times the starts, and harder shakes, changed one of 32 cases drawn at random by over 0.01 eV: an interstitial H, by 0.08. None of those guests had a lone pair. Any checks and tests that are quoted were made in another program, our DFT code, on like cells. On 33 cases in semiconductors, the two programs' segregation energies differed on average by 0.005 eV (2%) in r²SCAN and 0.004 (2%) in HSE06, and at most by 0.04 of 1.5 eV.", "segregation_energy_on_the_site_nearest_the_fault's_middle_eV": {"r2SCAN": 0.02, "HSE06": 0.019, "PBEsol": 0.018}, "agreement": "The methods agree on the sign. They span 0.002, or 11% of their mean size.", "lowest_site_near_the_fault": {"height_ang": 2.82, "segregation_energy_eV": {"r2SCAN": 0.001, "HSE06": 0.001, "PBEsol": 0.0}}, "sites": [{"height_ang": 0.31, "segregation_energy_eV": {"r2SCAN": 0.02, "HSE06": 0.019, "PBEsol": 0.018}, "r2SCAN": {"without_the_guest": {"stacking": "cubic", "neighbours_ang": "3 C at 1.883, 1 C at 1.888"}, "neighbours_ang": "3 C at 1.953, 1 C at 1.958", "move_off_the_site_ang": 0.0, "bader_charge_e": 1.5, "gap_on_a_mesh_that_misses_the_band_edges_eV": 2.56}}, {"height_ang": -2.21, "segregation_energy_eV": {"r2SCAN": 0.018, "HSE06": 0.018, "PBEsol": 0.017}, "r2SCAN": {"without_the_guest": {"stacking": "cubic", "neighbours_ang": "3 C at 1.883, 1 C at 1.888"}, "neighbours_ang": "3 C at 1.953, 1 C at 1.959", "move_off_the_site_ang": 0.0, "bader_charge_e": 1.5, "gap_on_a_mesh_that_misses_the_band_edges_eV": 2.55}}, {"height_ang": 2.82, "segregation_energy_eV": {"r2SCAN": 0.001, "HSE06": 0.001, "PBEsol": 0.0}, "r2SCAN": {"without_the_guest": {"stacking": "hexagonal", "neighbours_ang": "3 C at 1.885, 1 C at 1.893"}, "neighbours_ang": "3 C at 1.955, 1 C at 1.962", "move_off_the_site_ang": 0.0, "bader_charge_e": 1.5, "gap_on_a_mesh_that_misses_the_band_edges_eV": 2.55}}, {"height_ang": -4.72, "segregation_energy_eV": {"r2SCAN": 0.031}, "r2SCAN": {"without_the_guest": {"stacking": "cubic", "neighbours_ang": "3 C at 1.882, 1 C at 1.888"}, "neighbours_ang": "4 C at 1.953", "move_off_the_site_ang": 0.01, "bader_charge_e": 1.5, "gap_on_a_mesh_that_misses_the_band_edges_eV": 2.53}}, {"height_ang": -9.76, "segregation_energy_eV": {"r2SCAN": 0.034}, "r2SCAN": {"without_the_guest": {"stacking": "cubic", "neighbours_ang": "3 C at 1.882, 1 C at 1.887"}, "neighbours_ang": "4 C at 1.952", "move_off_the_site_ang": 0.01, "bader_charge_e": 1.5, "gap_on_a_mesh_that_misses_the_band_edges_eV": 2.52}}, {"height_ang": 10.38, "role": "the reference", "stands_at_eV": 0.0, "r2SCAN": {"without_the_guest": {"stacking": "hexagonal", "neighbours_ang": "3 C at 1.885, 1 C at 1.893"}, "neighbours_ang": "3 C at 1.955, 1 C at 1.963", "move_off_the_site_ang": 0.0, "bader_charge_e": 1.5, "gap_on_a_mesh_that_misses_the_band_edges_eV": 2.52}}], "relaxation_volume_at_the_reference_from_the_cell's_pressure_r2SCAN_ang3": 3.0, "clean_fault_r2SCAN": {"energy_mJ_per_m2": 15.2, "expansion_along_the_normal_ang": -0.001, "volume_for_each_site_ang3": 10.31}, "perfect_crystal_r2SCAN": {"space_group": "P6_3mc (186)", "unstrained_cell_to_which_the_indices_refer": {"a_ang": 3.076, "b_ang": 3.076, "c_ang": 10.071, "alpha": 90.0, "beta": 90.0, "gamma": 120.0}, "bulk_modulus_at_fixed_shape_and_sites_GPa": 228, "unstrained_gap_on_its_own_denser_mesh_eV": 2.61}, "structures_r2SCAN": {"about": "The atoms are those nearest the guest, in Å from it, with z along the fault's normal.", "cell_ang": [[9.228, -5.328, 0.0], [0.0, 10.655, 0.0], [0.0, 0.0, 22.658]], "at_a_height_of_0.31_ang": ["Ge 0.000 0.000 0.000", "C -1.595 -0.921 -0.650", "C -0.001 1.841 -0.650", "C 1.594 -0.921 -0.650", "C 0.000 -0.001 1.958", "Si 1.543 2.678 -0.002", "Si 3.090 -0.003 -0.002", "Si -1.548 -2.675 -0.002", "Si 1.547 -2.676 -0.002", "Si -3.091 -0.003 -0.002", "Si -1.544 2.678 -0.002", "Si 1.547 -0.894 -2.527", "Si -1.549 -0.894 -2.527", "Si -0.001 1.787 -2.526", "Si 1.544 0.891 2.534", "Si -1.544 0.891 2.534", "Si 0.000 -1.783 2.534"], "at_the_reference": ["Ge 0.000 0.000 0.000", "C -1.594 -0.920 -0.657", "C 1.594 -0.921 -0.657", "C 0.000 1.841 -0.657", "C 0.000 0.000 1.963", "Si 1.542 2.678 -0.003", "Si 3.090 -0.004 -0.003", "Si 1.549 -2.674 -0.004", "Si -1.542 2.678 -0.004", "Si -1.549 -2.674 -0.003", "Si -3.091 -0.004 -0.003", "Si -1.544 -0.892 2.532", "Si 1.544 -0.892 2.532", "Si 0.000 1.783 2.532", "Si 1.547 -0.893 -2.533", "Si 0.000 1.787 -2.532", "Si -1.548 -0.893 -2.532"]}, "run_times": ["r²SCAN relaxation of the perfect crystal, in VASP (8 atoms): 614 s on 16 vCPUs (AMD EPYC).", "r²SCAN relaxation of a fault, with single points of it and of the perfect crystal, in VASP (18 atoms): 239 s on 32 vCPUs (AMD EPYC).", "a search of a guest's sites and forms on the learned potential PET-MAD (216 atoms): 74 s on 16 vCPUs (Intel Xeon).", "r²SCAN runs of the wide cell without a guest, in VASP, 2 runs (216 atoms): 479 to 3,154 s each on 32 vCPUs (AMD EPYC).", "r²SCAN relaxation and single point of a guest at one site, in VASP, 6 runs (216 atoms): 1,931 to 2,448 s each on 32 vCPUs (AMD EPYC).", "HSE06 single points on r²SCAN's structures, in VASP, 4 runs (216 atoms): 1,222 to 1,509 s each on 32 vCPUs (AMD EPYC).", "PBEsol search for the perfect crystal's volume, in VASP (8 atoms): 41 s on 16 vCPUs (AMD EPYC).", "PBEsol single points on r²SCAN's structures, in VASP, 4 runs (216 atoms): 218 to 341 s each on 32 vCPUs (AMD EPYC)."]}